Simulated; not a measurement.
{"material": "Pm-3m ZrIr₃(110) on Fd-3m La₂Zr₂O₇(110)", "family": "metals on semiconductors and insulators", "design": {"substrate": "La2Zr2O7", "film": "ZrIr3", "fit": 1}, "method": "One abrupt interface between two stoichiometric slabs in vacuum, at 0 K, with the film strained to the substrate. Indices are on the axes of each space group's standard setting. Each crystal was relaxed beforehand in r²SCAN+rVV10 in VASP. The learned potential PET-MAD ranked its faces and endings, and with D3 chose the arrangement, and but for magnetic metals and some other magnets set the film's thinning and inner displacements and each slab's far face, which DFT holds as they are. r²SCAN+rVV10 in our DFT code (PAW, 480 eV, dipole correction) relaxed up to 6 Å on each side of the interface, and the same atoms of each slab alone, for up to three pairs of endings. The values are those of the pair with the highest work of separation less the cost of its two cuts, which is the potential's less what the bare slabs gain in DFT. Band edges are those of the unstrained bulk crystals in HSE06, plus any spin–orbit shift from r²SCAN in VASP, lined up by the atoms' potentials in each slab's middle, and followed to the interface along any field there.", "check_against_measurements": {"summary": "The barriers were compared with published measurements on 249 pairs, whatever face was measured and with a pair's two barriers related by its measured gap, and were 0.45 eV off for electrons and 0.53 for holes (root mean square), with the largest misses on wide gaps. Their differences between two substrates under one metal beat predicting none, though for electrons only narrowly without the gaps of over 5 eV, but those between two metals on one substrate didn't: they were 0.44 eV off against 0.38, though 70% of those measured at 0.2 eV or more had the right sign. The works were compared with those of 62 pairs, mostly from liquid drops on ceramics or glass and then raised by 28% (the median by which the solid metals' calculated surface energies exceed their liquids' measured surface tensions), and were 0.76 J/m² too high on average, most of all on nitrides, SiC and diamond, and their differences were worse than predicting none (1.04 against 0.54 J/m²). The dipole is unchecked. Where two metals' barriers were calculated to differ by 0.65 eV or more, the measured difference was typically a third of that, so a ranking of metals is the calculation's, and may not hold in real contacts. The 25 electron barriers that were calculated at 0.6 eV or less, with 1.5 eV or more for holes, were 0.5 eV too low on average. About a fifth of the library was added after this comparison: most of its magnets, ordered alloys and semimetals, every crystal of over 24 atoms, and those with Pr, Nd or a noble gas. Eleven electron barriers with those metals, seven of them Cr's, were then 0.77 eV off, or 0.43 without Cr on BN, which was 2.2 eV too low. Three more were stopped unfinished.", "properties": {"electron barrier": {"bar": "missed, with an error in a change of substrate of 0.63 eV, against a bar of 0.40 and 1.31 for predicting no change", "least_change_taken_as_resolved": "0.65 eV"}, "hole barrier": {"bar": "missed, with an error in a change of substrate of 0.80 eV, against a bar of 0.40 and 1.71 for predicting no change", "least_change_taken_as_resolved": "0.8 eV"}}, "failed": {"a barrier's change between two metals on one substrate": "an error of 0.44 eV, against a bar of 0.40 and 0.38 for predicting no change", "work of separation": "an error in a change of 1.04 J/m², against a bar of 0.45 and 0.54 for predicting no change"}}, "known_limit": "Against measurements of liquid metals on crystals with a gap, this method's works of separation did worse than predicting no change. They are those of ideal, clean faces, and can be many times the measured ones, above all on diamond, SiC and nitrides. Our DFT code often warns that a k-mesh, which is shifted off Γ, lacks the crystal's symmetry. For 107 bulk crystals with that warning, the HSE06 gaps were within 0.1 eV of VASP's. Its effect on the slabs is untested.", "warnings": ["Nothing tests how far the two crystals would react in time, or whether this interface could be grown. Other faces, endings or oxygen contents can give very different values."], "caution": "Some of these results are doubtful; see the notes after them.", "substrate": {"formula": "La2Zr2O7", "space_group": "Fd-3m", "lattice_lengths_A": [10.784, 10.784, 10.784], "face": "(110)", "cells_in_the_ending": 1, "outer_planes_before_relaxing": "O₂, LaZr at 0.3 Å, O₂ at 0.7 Å, La₂Zr₂O₆ at 2.2 Å (the cut goes through a plane of O₄, and leaves it partly filled, with O₂)", "on_the_relaxed_bare_face": "each element's outermost atom lies at a depth of 0.0 Å for O, 0.2 Å for La and 0.3 Å for Zr", "hse06_gap_eV": 5.55, "r2scan_rvv10_gap_without_spin_orbit_coupling_eV": 4.49, "spin_orbit_coupling_included": true, "bare_ionisation_energy_eV": 6.64, "bare_electron_affinity_eV": 1.1}, "film": {"formula": "ZrIr3", "space_group": "Pm-3m", "lattice_lengths_A": [3.943, 3.943, 3.943], "face": "(110)", "cells_in_the_ending": 1, "outer_planes_before_relaxing": "ZrIr, Ir₂ at 1.4 Å, ZrIr at 2.8 Å", "on_the_relaxed_bare_face": "each element's outermost atom lies at a depth of 0.0 Å for Zr and 0.1 Å for Ir", "note": "The lattice lengths are the unstrained crystal's, and the bare levels the strained film's.", "bare_work_function_eV": 3.89}, "fit": "4 cells of ZrIr₃(110) on 1 of La₂Zr₂O₇(110), with [001] along [1-10], in 82.2 Å² and 190 atoms; the film is strained by −3.3% and −3.3% in the plane and +2.3% along its normal", "values": {"electron_barrier_eV": 1.99, "hole_barrier_eV": 3.56, "work_of_separation_J_per_m2": 1.5, "shortest_distance_across_A": 2.05, "interface_dipole_eV": 0.81}, "standard_errors": {}, "definitions": {"electron_barrier_eV": "The substrate's conduction edge less the Fermi level.", "hole_barrier_eV": "The Fermi level less the substrate's valence edge.", "work_of_separation_J_per_m2": "The energy to part the interface into two relaxed slabs, with the film still strained.", "shortest_distance_across_A": "The shortest distance between an atom of the substrate and one of the film.", "interface_dipole_eV": "How far joining raises the film's levels against the substrate's, from where a common vacuum level puts them."}, "search": ["the learned potential PET-MAD, with D3's dispersion, relaxed 32 placings of 2 pairs of endings, and has a work of separation of 1.71 J/m² for this one", "La₂Zr₂O₇ ends, before relaxing and in one cell of its face, in O₂, LaZr at 0.3 Å, O₂ at 0.7 Å, La₂Zr₂O₆ at 2.2 Å (the cut goes through a plane of O₄, and leaves it partly filled, with O₂)", "ZrIr₃ ends, before relaxing and in one cell of its face, in ZrIr, Ir₂ at 1.4 Å, ZrIr at 2.8 Å"], "other_endings": ["in the same DFT with ZrIr₃ ending in Ir₂, ZrIr at 1.4 Å, Ir₂ at 2.8 Å, which ranks 0.05 J/m² behind: electron barrier 2.10 eV, hole barrier 3.45 eV, dipole +1.58 eV and work of separation 1.43 J/m², with a bare work function of 4.77 eV for ZrIr₃ and Ir–O nearest across (its joined cell's furthest atom, of O, moved 0.38 Å)"], "bonding": "shortest distance across 2.05 Å (Zr–O, the film's atom first); contacts within 1.17 times their covalent radii and 0.7 Å of both atoms' shortest: Zr–O 4.9 per nm² at 2.05–2.11 Å, Ir–Zr 3.6 per nm² at 2.80–3.28 Å, Ir–La 4.9 per nm² at 2.99–3.69 Å", "structure": {"cell_A": [[7.625, 0.0, 0.0], [0.0, 10.784, 0.0], [0.0, 0.0, 48.0]], "symbols": "O O La Zr O O La La Zr Zr O O O O O O O O O O La La Zr Zr O O O O La La Zr Zr O O O O O O O O O O La La Zr Zr O O O O La La Zr Zr O O O O O O O O O O La La Zr Zr O O O O La La Zr Zr O O O O O O O O O O La La Zr Zr O O O O La La Zr Zr O O O O O O O O La Zr O O Ir Ir Zr Ir Ir Ir Zr Ir Ir Ir Zr Ir Ir Ir Zr Ir Ir Ir Zr Ir Ir Ir Zr Ir Ir Ir Zr Ir Ir Ir Zr Ir Ir Ir Zr Ir Ir Ir Zr Ir Ir Ir Zr Ir Ir Ir Zr Ir Ir Ir Zr Ir Ir Ir Zr Ir Ir Ir Zr Ir Ir Ir Zr Ir Ir Ir Zr Ir Ir Ir Zr Ir Ir Ir Zr Ir Ir Ir Zr Ir", "substrate_atoms": 110, "positions_from_the_learned_potential_A": [[5.93, 8.13, 7.09], [1.7, 8.14, 7.08], [3.81, 9.62, 7.31], [7.62, 9.26, 7.41], [1.49, 0.01, 7.63], [6.13, 0.01, 7.63], [1.93, 6.74, 9.09], [5.7, 6.74, 9.08], [1.81, 1.2, 9.25], [5.82, 1.2, 9.25], [3.81, 8.34, 9.12], [0.0, 5.55, 9.23], [0.0, 2.13, 9.18], [3.81, 0.68, 8.96], [0.0, 8.57, 9.24], [3.81, 5.23, 9.17], [1.6, 10.75, 10.77], [2.25, 2.71, 10.63], [5.37, 2.71, 10.62], [6.03, 10.75, 10.77], [7.62, 4.05, 10.93], [3.81, 9.31, 11.16], [7.62, 9.36, 11.15], [3.81, 4.12, 10.93], [6.03, 8.11, 11.41], [5.38, 5.39, 11.44], [2.24, 5.39, 11.44], [1.6, 8.11, 11.42], [5.72, 1.35, 12.97], [1.91, 1.35, 12.97], [5.72, 6.74, 12.97], [1.91, 6.74, 12.97], [0.0, 2.7, 12.97], [3.81, 0.0, 12.97], [3.81, 7.63, 12.97], [0.0, 5.85, 12.97], [3.81, 3.16, 12.97], [0.0, 10.32, 12.97], [5.39, 5.39, 14.55], [6.05, 8.09, 14.55], [1.58, 8.09, 14.55], [2.23, 5.39, 14.55], [3.81, 9.44, 14.88], [0.0, 4.04, 14.88], [3.81, 4.04, 14.88], [0.0, 9.44, 14.88], [2.23, 2.7, 15.21], [1.58, 0.0, 15.21], [6.05, 0.0, 15.21], [5.39, 2.7, 15.21], [1.91, 6.74, 16.79], [5.72, 6.74, 16.79], [1.91, 1.35, 16.79], [5.72, 1.35, 16.79], [3.81, 8.09, 16.79], [0.0, 5.39, 16.79], [0.0, 2.23, 16.79], [3.81, 0.46, 16.79], [0.0, 8.55, 16.79], [3.81, 4.93, 16.79], [1.58, 0.0, 18.37], [2.23, 2.7, 18.37], [5.39, 2.7, 18.37], [6.05, 0.0, 18.37], [0.0, 4.04, 18.69], [3.81, 9.44, 18.69], [0.0, 9.44, 18.69], [3.81, 4.04, 18.69], [6.05, 8.09, 19.02], [5.39, 5.39, 19.02], [2.23, 5.39, 19.02], [1.58, 8.09, 19.02], [5.72, 1.35, 20.6], [1.91, 1.35, 20.6], [5.72, 6.74, 20.6], [1.91, 6.74, 20.6], [0.0, 2.7, 20.6], [3.81, 0.0, 20.6], [3.81, 7.63, 20.6], [0.0, 5.85, 20.6], [3.81, 3.16, 20.6], [0.0, 10.32, 20.6], [5.36, 5.34, 22.1], [6.15, 8.03, 22.31], [1.48, 8.03, 22.3], [2.26, 5.34, 22.09], [3.81, 9.38, 22.51], [7.62, 4.06, 22.56], [3.81, 4.02, 22.54], [7.62, 9.5, 22.48], [2.25, 2.65, 22.89], [1.68, 10.74, 22.61], [5.94, 10.75, 22.61], [5.38, 2.65, 22.9], [2.03, 6.54, 24.37], [5.59, 6.54, 24.38], [1.77, 1.21, 24.22], [5.86, 1.21, 24.22], [3.81, 8.2, 24.52], [7.62, 5.57, 24.22], [0.0, 2.22, 24.26], [3.81, 0.4, 24.22], [7.62, 10.23, 24.64], [3.81, 5.03, 24.35], [2.13, 1.14, 26.2], [5.5, 1.14, 26.2], [3.82, 9.93, 26.28], [7.62, 9.33, 26.53], [6.18, 7.88, 26.28], [1.41, 7.86, 26.28], [7.62, 3.17, 40.92], [0.0, 5.83, 40.92], [5.72, 7.2, 39.62], [5.72, 4.5, 39.64], [7.62, 5.85, 38.2], [0.0, 3.15, 38.2], [5.72, 4.5, 36.78], [5.72, 7.2, 36.78], [7.62, 3.16, 35.37], [7.62, 5.85, 35.38], [5.72, 7.2, 33.95], [5.72, 4.5, 33.95], [7.62, 5.85, 32.53], [7.62, 3.15, 32.53], [5.72, 4.49, 31.11], [5.71, 7.19, 31.08], [7.62, 3.15, 29.62], [7.62, 5.84, 29.67], [5.74, 7.17, 28.21], [5.72, 4.51, 28.33], [7.62, 8.57, 40.92], [0.0, 0.44, 40.92], [5.72, 1.81, 39.62], [5.72, 9.9, 39.64], [7.62, 0.46, 38.2], [0.0, 8.54, 38.2], [5.72, 9.9, 36.78], [5.72, 1.81, 36.78], [7.62, 8.55, 35.37], [7.62, 0.46, 35.38], [5.72, 1.81, 33.95], [5.72, 9.89, 33.95], [7.62, 0.47, 32.52], [7.62, 8.54, 32.54], [5.71, 9.89, 31.18], [5.71, 1.81, 31.06], [0.0, 8.52, 29.68], [0.0, 0.48, 29.67], [5.72, 1.82, 28.11], [5.75, 9.91, 28.48], [3.81, 3.17, 40.92], [3.82, 5.83, 40.92], [1.91, 7.2, 39.62], [1.91, 4.5, 39.64], [3.81, 5.85, 38.2], [3.81, 3.15, 38.2], [1.91, 4.5, 36.78], [1.91, 7.2, 36.78], [3.81, 3.16, 35.37], [3.81, 5.85, 35.38], [1.91, 7.2, 33.95], [1.91, 4.5, 33.95], [3.81, 5.85, 32.53], [3.81, 3.15, 32.53], [1.91, 4.49, 31.11], [1.91, 7.19, 31.08], [3.81, 3.15, 29.61], [3.81, 5.84, 29.67], [1.88, 7.17, 28.21], [1.91, 4.51, 28.33], [3.81, 8.57, 40.92], [3.82, 0.44, 40.92], [1.91, 1.81, 39.62], [1.91, 9.9, 39.64], [3.81, 0.46, 38.2], [3.81, 8.54, 38.2], [1.91, 9.9, 36.78], [1.91, 1.81, 36.78], [3.81, 8.55, 35.37], [3.81, 0.46, 35.38], [1.91, 1.81, 33.95], [1.91, 9.89, 33.95], [3.81, 0.47, 32.53], [3.81, 8.53, 32.54], [1.92, 9.89, 31.18], [1.91, 1.81, 31.06], [3.81, 8.53, 29.62], [3.81, 0.48, 29.63], [1.91, 1.82, 28.11], [1.88, 9.91, 28.48]], "relaxed_positions_A": [[5.93, 8.13, 7.09], [1.7, 8.14, 7.08], [3.81, 9.62, 7.31], [7.62, 9.26, 7.41], [1.49, 0.01, 7.63], [6.13, 0.01, 7.63], [1.93, 6.74, 9.09], [5.7, 6.74, 9.08], [1.81, 1.2, 9.25], [5.82, 1.2, 9.25], [3.81, 8.34, 9.12], [0.0, 5.55, 9.23], [0.0, 2.13, 9.18], [3.81, 0.68, 8.96], [0.0, 8.57, 9.24], [3.81, 5.23, 9.17], [1.6, 10.75, 10.77], [2.25, 2.71, 10.63], [5.37, 2.71, 10.62], [6.03, 10.75, 10.77], [7.62, 4.05, 10.93], [3.81, 9.31, 11.16], [7.62, 9.36, 11.15], [3.81, 4.12, 10.93], [6.03, 8.11, 11.41], [5.38, 5.39, 11.44], [2.24, 5.39, 11.44], [1.6, 8.11, 11.42], [5.72, 1.35, 12.97], [1.91, 1.35, 12.97], [5.72, 6.74, 12.97], [1.91, 6.74, 12.97], [0.0, 2.7, 12.97], [3.81, 0.0, 12.97], [3.81, 7.63, 12.97], [0.0, 5.85, 12.97], [3.81, 3.16, 12.97], [0.0, 10.32, 12.97], [5.39, 5.39, 14.55], [6.05, 8.09, 14.55], [1.58, 8.09, 14.55], [2.23, 5.39, 14.55], [3.81, 9.44, 14.88], [0.0, 4.04, 14.88], [3.81, 4.04, 14.88], [0.0, 9.44, 14.88], [2.23, 2.7, 15.21], [1.58, 0.0, 15.21], [6.05, 0.0, 15.21], [5.39, 2.7, 15.21], [1.91, 6.74, 16.79], [5.72, 6.74, 16.79], [1.91, 1.35, 16.79], [5.72, 1.35, 16.79], [3.81, 8.09, 16.79], [0.0, 5.39, 16.79], [0.0, 2.23, 16.79], [3.81, 0.46, 16.79], [0.0, 8.55, 16.79], [3.81, 4.93, 16.79], [1.58, 0.0, 18.37], [2.23, 2.7, 18.37], [5.39, 2.7, 18.37], [6.05, 0.0, 18.37], [0.0, 4.04, 18.69], [3.81, 9.44, 18.69], [0.0, 9.44, 18.69], [3.81, 4.04, 18.69], [6.05, 8.09, 19.02], [5.39, 5.39, 19.02], [2.23, 5.39, 19.02], [1.58, 8.09, 19.02], [5.72, 1.35, 20.6], [1.91, 1.35, 20.6], [5.72, 6.74, 20.6], [1.91, 6.74, 20.6], [0.0, 2.7, 20.6], [3.81, 0.0, 20.6], [3.81, 7.63, 20.6], [0.0, 5.85, 20.6], [3.81, 3.16, 20.6], [0.0, 10.32, 20.6], [5.37, 5.34, 22.1], [6.14, 8.03, 22.3], [1.49, 8.03, 22.3], [2.26, 5.34, 22.1], [3.81, 9.38, 22.51], [7.62, 4.05, 22.58], [3.81, 4.03, 22.55], [7.63, 9.5, 22.48], [2.25, 2.66, 22.9], [1.69, 10.75, 22.61], [5.94, 10.75, 22.61], [5.37, 2.66, 22.9], [2.02, 6.55, 24.37], [5.6, 6.56, 24.37], [1.77, 1.2, 24.21], [5.86, 1.2, 24.21], [3.81, 8.2, 24.52], [7.62, 5.57, 24.24], [0.0, 2.19, 24.23], [3.81, 0.39, 24.22], [7.63, 10.18, 24.62], [3.81, 5.05, 24.35], [2.08, 1.06, 26.21], [5.54, 1.06, 26.21], [3.82, 9.92, 26.27], [7.63, 9.37, 26.56], [6.19, 7.91, 26.29], [1.42, 7.9, 26.29], [7.63, 3.17, 40.98], [0.0, 5.83, 40.98], [5.72, 7.2, 39.68], [5.72, 4.5, 39.7], [7.62, 5.85, 38.26], [0.0, 3.15, 38.26], [5.72, 4.5, 36.84], [5.72, 7.19, 36.84], [7.62, 3.15, 35.43], [7.62, 5.84, 35.44], [5.72, 7.19, 34.01], [5.72, 4.5, 34.01], [7.62, 5.84, 32.59], [7.62, 3.15, 32.59], [5.71, 4.49, 31.18], [5.71, 7.19, 31.11], [7.62, 3.16, 29.63], [7.62, 5.82, 29.68], [5.75, 7.21, 28.23], [5.72, 4.5, 28.4], [7.63, 8.56, 40.98], [0.0, 0.44, 40.98], [5.72, 1.8, 39.68], [5.72, 9.89, 39.7], [7.62, 0.46, 38.26], [0.0, 8.54, 38.26], [5.72, 9.89, 36.84], [5.72, 1.8, 36.84], [7.62, 8.54, 35.43], [7.62, 0.45, 35.44], [5.72, 1.8, 34.01], [5.72, 9.89, 34.01], [7.63, 0.47, 32.59], [7.62, 8.53, 32.6], [5.71, 9.89, 31.25], [5.72, 1.8, 31.09], [-0.0, 8.51, 29.73], [-0.0, 0.48, 29.72], [5.72, 1.78, 28.13], [5.74, 9.9, 28.56], [3.81, 3.17, 40.98], [3.82, 5.83, 40.98], [1.91, 7.2, 39.68], [1.91, 4.5, 39.7], [3.81, 5.85, 38.26], [3.81, 3.15, 38.26], [1.91, 4.5, 36.84], [1.91, 7.19, 36.84], [3.81, 3.15, 35.43], [3.81, 5.84, 35.44], [1.91, 7.19, 34.01], [1.91, 4.5, 34.01], [3.81, 5.84, 32.59], [3.81, 3.15, 32.59], [1.91, 4.49, 31.18], [1.92, 7.19, 31.11], [3.81, 3.16, 29.62], [3.81, 5.83, 29.66], [1.87, 7.21, 28.23], [1.9, 4.5, 28.4], [3.81, 8.56, 40.98], [3.82, 0.44, 40.98], [1.91, 1.8, 39.68], [1.91, 9.89, 39.7], [3.81, 0.46, 38.26], [3.81, 8.54, 38.26], [1.91, 9.89, 36.84], [1.91, 1.8, 36.84], [3.81, 8.54, 35.43], [3.81, 0.45, 35.44], [1.91, 1.8, 34.01], [1.91, 9.89, 34.01], [3.81, 0.47, 32.59], [3.81, 8.53, 32.6], [1.91, 9.89, 31.25], [1.91, 1.8, 31.09], [3.81, 8.52, 29.68], [3.81, 0.49, 29.67], [1.91, 1.78, 28.13], [1.88, 9.9, 28.56]], "largest_force_eV_per_A": 0.074}, "notes_on_the_results": {"warnings": ["La₂Zr₂O₇'s bare levels, and so the dipole, are those of its partly filled plane, and may be far from a real surface's. So may the line-up, where the crystals hardly bond.", "The joined cell has rearranged, moving an atom of O in La₂Zr₂O₇ by 1.6 Å, and another search could end elsewhere.", "The crystals have begun to react or mix, and the values include that. These atoms have lost at least half of their shortest bonds to their own crystal, and are bonded to the other: 2 O of La₂Zr₂O₇ (from Zr to Zr)."]}, "run_times": ["structure search with the learned potential PET-MAD and D3 (190 atoms): 505 s on 16 vCPUs (AMD EPYC).", "r²SCAN+rVV10 potentials and edges of a bulk crystal in our DFT code (22 atoms): 9 s on 16 vCPUs (AMD EPYC).", "HSE06 band edges of a bulk crystal in our DFT code (22 atoms): 13 s on 60 vCPUs (AMD EPYC).", "r²SCAN+rVV10 relaxation of a slab in our DFT code, 5 runs (80 to 190 atoms): 92 to 584 s each on 16 vCPUs (Intel Xeon).", "r²SCAN+rVV10 single point of a slab in our DFT code, 2 runs (190 atoms): 507 to 827 s each on 60 vCPUs (Intel Xeon).", "r²SCAN+rVV10 single point of a slab in our DFT code, 3 runs (80 to 110 atoms): 47 to 254 s each on 16 vCPUs (AMD EPYC, Intel Xeon)."]}